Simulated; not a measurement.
{"property": "energy of a planar fault", "host": "ZnO", "host_structure": "wurtzite", "fault": "inversion domain boundary of the type IDB* on (1 0 -1 0)", "condition": "2×10²⁰ free electrons per cm³", "series": ["The inversion domain boundary of the type IDB* on (1 0 -1 0) in wurtzite ZnO, by free carriers"], "definition": "The energy is the excess over the perfect crystal, for each unit of the fault's area. The two elements change places across the boundary, and one side is shifted by c/2, so that as built no like atoms bond. The carriers have a uniform background of opposite charge in place of dopants, in the neutral crystal's lattice. The smearing weakens their binding, and a deep level can draw only on the carriers of this short cell.", "method": "r²SCAN, with plane waves and PAW, in a periodic cell of 88 atoms with no vacuum, and two boundaries in its 62 Å. Its structure was searched for in the unstrained neutral crystal. The learned potential PET-MAD relaxed 4 shaken starts, and 4 in cells doubled in the plane. r²SCAN relaxed the ideal structure, the potential's lowest and a shake of the best, with the atoms and the cell's third vector free. No atom was added or removed. The best was then shaken and relaxed again with the free carriers, so a quite different form that this favours would be missed. The plane waves faded out smoothly about a cutoff of 540 eV, with Gaussian smearing of 0.1 eV, and energies are taken to zero width. It was relaxed on 16×10×1 k-points, and its energy is on 31×20×2. The DFT code's search for lower electronic states ran on each final structure, on the coarser mesh, and included magnetic ones. HSE06 and PBEsol repeated it as single points on r²SCAN's structures, at 510 and 510 eV. The structures were scaled by 0.999 for PBEsol, which brings the pure host to that functional's own volume. HSE06 took the coarser mesh, and its energies add r²SCAN's change from that to the finer one. There is no spin–orbit coupling, and no vibration or temperature. Neighbours are listed out to 2.40 Å, or to 1.22 times the nearest one's distance if that is more.", "known_errors": "Boundaries of this sort haven't been checked against measurements. Cells half as long again moved 14 faults' energies by 1.2 mJ/m² (0.5%) on average, and at most by 9 (2.5%). A search with about three times the starts changed none of 19 boundaries drawn at random. The effect of strain or of carriers hasn't been checked against measurements.", "doubts": ["Some of these results are doubtful; see the notes after them."], "fault_energy_mJ_per_m2": {"r2SCAN": 169, "HSE06": 151, "PBEsol": 164, "LDA": null}, "agreement": "The methods agree on the sign. They span 18, or 11% of their mean size.", "at_the_fault_r2SCAN": {"energy_for_each_cell_of_the_plane_meV": 177.4, "area_of_that_cell_ang2": 16.86, "on_the_coarser_mesh_mJ_per_m2": 169, "expansion_along_the_normal_ang": 0.062, "nearest_inequivalent_atoms": [{"element": "Zn", "height_ang": -4.7, "neighbours_ang": "3 O at 1.970, 1 O at 1.979", "bader_charge_e": 1.29}, {"element": "O", "height_ang": -4.7, "neighbours_ang": "3 Zn at 1.969, 1 Zn at 1.979", "bader_charge_e": -1.29}, {"element": "Zn", "height_ang": -3.78, "neighbours_ang": "2 O at 1.968, 2 O at 1.976", "bader_charge_e": 1.29}, {"element": "O", "height_ang": -3.77, "neighbours_ang": "2 Zn at 1.969, 2 Zn at 1.976", "bader_charge_e": -1.29}, {"element": "O", "height_ang": -1.9, "neighbours_ang": "2 Zn at 1.952, 1 Zn at 1.976, 1 Zn at 1.981", "bader_charge_e": -1.29}, {"element": "Zn", "height_ang": -1.89, "neighbours_ang": "2 O at 1.953, 2 O at 1.979", "bader_charge_e": 1.29}, {"element": "Zn", "height_ang": -0.99, "neighbours_ang": "2 O at 1.952, 1 O at 1.969, 1 O at 2.029", "bader_charge_e": 1.29}, {"element": "O", "height_ang": -0.98, "neighbours_ang": "2 Zn at 1.953, 1 Zn at 1.969, 1 Zn at 2.029", "bader_charge_e": -1.3}]}, "perfect_crystal_r2SCAN": {"space_group": "P6_3mc (186)", "unstrained_cell_to_which_the_indices_refer": {"a_ang": 3.236, "b_ang": 3.236, "c_ang": 5.212, "alpha": 90.0, "beta": 90.0, "gamma": 120.0}, "bulk_modulus_at_fixed_shape_and_sites_GPa": 150, "unstrained_gap_eV": 1.26, "atoms": [{"element": "Zn", "neighbours_ang": "3 O at 1.971, 1 O at 1.979", "bader_charge_e": 1.29}, {"element": "O", "neighbours_ang": "3 Zn at 1.971, 1 Zn at 1.979", "bader_charge_e": -1.29}]}, "structure_r2SCAN": {"space_group": "Pnnm (58)", "cell_ang": [[3.236, 0.0, 0.0], [0.0, 5.212, 0.0], [0.0, 0.0, 61.77]], "atoms_ang": ["Zn 0.000 -0.023 0.872", "O 0.000 3.210 0.872", "Zn 1.618 2.582 1.806", "O 1.618 0.604 1.807", "Zn 1.618 -0.024 3.675", "O 1.618 3.210 3.674", "Zn 0.000 2.582 4.608", "O 0.000 0.604 4.609", "Zn 0.000 -0.024 6.477", "O 0.000 3.209 6.476", "Zn 1.618 2.581 7.409", "O 1.618 0.603 7.411", "Zn 1.618 -0.023 9.281", "O 1.618 3.209 9.278", "Zn 0.000 2.578 10.204", "O 0.000 0.602 10.213", "Zn 0.000 -0.016 12.091", "O 0.000 3.215 12.075", "Zn 1.618 2.616 12.988", "O 1.618 0.587 13.003", "O 1.618 2.657 14.957", "Zn 1.618 0.627 14.971", "O 0.000 0.029 15.884", "Zn 0.000 3.260 15.869", "O 0.000 2.641 17.747", "Zn 0.000 0.666 17.755", "O 1.618 0.034 18.682", "Zn 1.618 3.267 18.679", "O 1.618 2.640 20.548", "Zn 1.618 0.662 20.551", "O 0.000 0.034 21.483", "Zn 0.000 3.267 21.482", "O 0.000 2.640 23.351", "Zn 0.000 0.662 23.352", "O 1.618 0.034 24.285", "Zn 1.618 3.267 24.285", "O 1.618 2.640 26.153", "Zn 1.618 0.661 26.153", "O 0.000 0.034 27.087", "Zn 0.000 3.267 27.087", "O 0.000 2.640 28.955", "Zn 0.000 0.661 28.955", "O 1.618 0.034 29.889", "Zn 1.618 3.267 29.889", "O 1.618 2.640 31.757", "Zn 1.618 0.661 31.757", "O 0.000 0.034 32.691", "Zn 0.000 3.267 32.691", "O 0.000 2.640 34.559", "Zn 0.000 0.661 34.559", "O 1.618 0.034 35.494", "Zn 1.618 3.267 35.493", "O 1.618 2.640 37.361", "Zn 1.618 0.661 37.362", "O 0.000 0.035 38.296", "Zn 0.000 3.268 38.294", "O 0.000 2.640 40.163", "Zn 0.000 0.661 40.166", "O 1.618 0.035 41.098", "Zn 1.618 3.272 41.089", "O 1.618 2.635 42.960", "Zn 1.618 0.654 42.976", "O 0.000 0.051 43.888", "Zn 0.000 3.233 43.873", "Zn 0.000 0.010 45.856", "O 0.000 3.193 45.841", "Zn 1.618 2.590 46.754", "O 1.618 0.609 46.769", "Zn 1.618 -0.028 48.640", "O 1.618 3.208 48.632", "Zn 0.000 2.582 49.564", "O 0.000 0.603 49.566", "Zn 0.000 -0.025 51.436", "O 0.000 3.209 51.433", "Zn 1.618 2.582 52.367", "O 1.618 0.603 52.368", "Zn 1.618 -0.024 54.236", "O 1.618 3.209 54.235", "Zn 0.000 2.582 55.170", "O 0.000 0.604 55.170", "Zn 0.000 -0.024 57.038", "O 0.000 3.210 57.038", "Zn 1.618 2.582 57.972", "O 1.618 0.604 57.972", "Zn 1.618 -0.023 59.840", "O 1.618 3.210 59.840", "Zn 0.000 2.582 60.774", "O 0.000 0.604 60.774"]}, "notes_on_the_results": {"doubts": ["In HSE06 the DFT code warned of excitonic_instability. That is a numerical caution on a cell with little or no gap, and not a finding.", "LDA gave no result, as its run crashed, or ran out of time or memory."]}, "run_times": ["r²SCAN relaxation of the perfect crystal, in the DFT code (4 atoms): 13 s on 8 vCPUs (AMD EPYC).", "a search of a boundary's structures on the learned potential PET-MAD (88 atoms): 73 s on 16 vCPUs (AMD EPYC).", "r²SCAN relaxation of a fault, with single points of it and of the perfect crystal, in the DFT code (88 atoms): 1,160 s on 16 vCPUs (AMD EPYC).", "r²SCAN relaxation of a fault under its strain or carriers, with single points of it and of the perfect crystal, in the DFT code, in which at least one calculation stopped for want of memory (88 atoms): 2,261 s on 32 vCPUs (Intel Xeon).", "HSE06 single points on r²SCAN's structures, in the DFT code (88 atoms): 2,222 s on 32 vCPUs (AMD EPYC).", "PBEsol search for the perfect crystal's volume, in the DFT code (4 atoms): 4 s on 8 vCPUs (AMD EPYC).", "PBEsol single points on r²SCAN's structures, in the DFT code, 2 runs (88 atoms): 166 to 320 s each on 32 vCPUs (AMD EPYC).", "LDA search for the perfect crystal's volume, in the DFT code (4 atoms): 6 s on 8 vCPUs (AMD EPYC).", "LDA single points on r²SCAN's structures, in the DFT code (88 atoms): 284 s on 32 vCPUs (AMD EPYC)."]}